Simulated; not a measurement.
{"formula": "Ba5Cu2", "space_group": "C2/c", "property": "Bader charges", "method": {"name": "r²SCAN, with Bader's analysis of the density", "program": "our DFT code", "known_error": "In our tests on over 100 crystals, our DFT code's and VASP's mean charges of an element differed by 0.01 e in the median, and by about 0.3 e at most, in perchlorates, where our DFT code's match a calculation with all the electrons."}, "notes": ["Sites are numbered by element in the order of the structure's list, and are given only where an element's atoms differ by 0.05 e or more.", "A Bader charge is not an oxidation state: in a salt it's usually smaller, and in an alloy it also counts how the atoms share the space.", "Our own script averages the atoms' charges, and gives any maximum of the density on a bond between two like atoms of a non-metal or metalloid to those atoms.", "Electrons between the atoms, as in an electride, count as an atom's unless the density has a maximum there.", "The remaining notes are on the crystal's structure and ground state.", "r²SCAN can give a metal moments that are too large, or that the real one lacks, and can choose the wrong order."], "values": {"mean_charges_e": {"Ba": 0.66, "Cu": -1.65}, "charges_of_unlike_sites_e": {"Ba1": 0.84, "Ba2": 0.67, "Ba3": 0.56}, "mean_basin_volumes_Å3": {"Ba": 44.7, "Cu": 45.7}}, "structure": {"cell": {"a": 19.85, "b": 7.685, "c": 8.34, "beta": 98.05}, "sites": [["Ba", "4e", 0, 0.0661, 0.25], ["Ba", "8f", 0.0959, 0.4062, 0.9205], ["Ba", "8f", 0.2105, 0.0594, 0.3308], ["Cu", "8f", 0.1073, 0.1969, 0.5817]], "relaxed_in": "r²SCAN", "starting_structure": "a guess, made by putting other elements into a known structure and scaling its cell"}, "ground_state": {"method": "r²SCAN", "program": "our DFT code", "energy_above_hull_meV_per_atom": 63, "magnetic_order": "ferromagnetic"}, "run_times": {"this_property": ["Our DFT code, r²SCAN single point with Bader charges (14 atoms, 162 k-points, spin-polarised): 21 min on 16 vCPUs (Intel Xeon)."]}}